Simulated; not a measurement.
{"series": "Thermal ALD on TaSi₂(10-12) from TaH3Cp2", "what_changes": "the co-reactant", "about": "These values are gathered from the members' own records, and the series may have further members that aren't given here. A pair of members is compared in the methods that have both. The methods disagree on it if two put it in opposite orders, each by more than any stated margin, and it's otherwise too close to tell if one is within that margin. Signs are counted likewise. A percentage is null where the mean size is within the margin. Agreement between methods doesn't show that they're right.", "quantities": [{"quantity": "the width of the film's window of self-limited growth up to 400 °C, in K (25 for each temperature in it)", "methods_and_checks": ["Our own mean-field simulations of thermal ALD on one face of the film, every 25 °C from 50 to 650 °C, with rate constants from plane-wave DFT: rev-vdW-DF2's structures and vibrations, and each functional's single points. Doses are 10 Pa of the precursor for 2 s and 100 Pa of each co-reactant for 10 s. optB88-vdW is close kin to rev-vdW-DF2, and RPBE has no dispersion, which can give a molecule a false barrier to landing. The model has only the film's own surface and buries free carbon only where a quantity says so, so it can miss the decomposition that ends a real window. It assumes that by-products never return, so that an uphill cycle can run, that a dose of Si or B limits itself, and that just one layer of a compound film can react in a cycle, and mixes freely. It also assumes that H and a co-reactant's own species don't crowd the precursor's, though in DFT's layers they do. Many windows rest on that, so a note gives rev-vdW-DF2's value with shared crowding where it differs. Each cycle has its own list of steps, whose choice can change a carbon-bearing precursor's growth hundreds of times, and decide whether there is any. A full layer can jam, since a step's products need their whole size in it, which can give a false lack of growth. Growth can be very sensitive to those sizes: making one residue 7% smaller cut one cycle's a hundredfold, and giving fragments that differ only in H their own sizes, in place of one, moved some onsets by over 200 K, in several functionals alike. Growth counts as the film's where it's near its composition, the precursor doesn't go on depositing with its residues, and no one foreign solid stays favoured, with over one atom a nm² of its foreign elements on the face, through all the doses (in unlimited growth, the precursor's) of the last cycle, or of most of the last ones where they swing. One usually is after some dose, so a real film may be impure. Growth doesn't count as self-limited where a longer dose of the precursor, or of a co-reactant with Al or Zn, was found to raise the deposit steeply, to several layers. All four functionals put every checked deposition from a halide, a carbonyl or RuO4 too far uphill, by about half of its enthalpy's mean size, so a lack of growth, or etching, may be false even where they agree. This model missed our pass mark against published processes (70% of each outcome right, and temperatures within 50 K, better than guessing their median and 75% in order). So did an earlier version, whose cases guided its changes. It ran at its own doses, on flat faces, and is fitted to no case, but wasn't built blind to any. Growth counted, self-limited or not, at any temperature that the paper tried, unless one foreign solid stayed favoured. The figures are rev-vdW-DF2's. Its new cases are too few for a pass. Of 6 processes that grew the metal, it grew it in 3, but all of those are just old cases with one more dose. In 6 that grew an oxide or a nitride, it grew no metal, but nothing else either. For 7 precursors, its temperatures of decomposition were a mean 219 K from the published ones (42% of the absolute temperature; +162 K with its sign), or 120 K (23%; +40 K) if their carbon can become graphite, against 85 K for guessing their median. Many of the published ones are only upper bounds, and one is disputed. On the old cases, which are no test of the changes, it grew the metal in 19 of the 24 that did (RPBE in 4, and rev-vdW-DF2 in 2 if every adsorbate crowds every other), and wrongly in 3 of the 11 that didn't. It was off by 78 K (16%; +58 K) in 18 lowest reported temperatures of growth, against 47 K for guessing, and by 267 K (50%; +255 K) in 8 of decomposition, or 126 K (24%; +37 K) with graphite, against 86 K. Temperatures outside 50 to 650 °C count as those ends, and without graphite 9 of the 15 precursors didn't decompose below 650 °C. Most of the processes that grew the metal burn the ligands of Ru, Rh or Ir, and none confirms the model's growth from a chloride, or of a silicide or an aluminide. The model also missed our pass mark on published processes for Co, Cu, Ni, Pt, W and four nitrides, with no silicide or aluminide among them. They were listed beforehand, but the model was then changed after runs on closely related cycles, and a few weren't calculated. In rev-vdW-DF2 it grew the metal in 13 of 15 that did (7 if every adsorbate crowds every other, and 4 in RPBE), though two of those were only a Cu precursor's own decomposition. The count stayed at 13 until more of nitrogen's steps were added, which made it 14, but that came after these results had been seen, so the gain is no test. It grew the metal in just 2 of 12 more that had been set aside as poorer tests. It grew a conducting nitride in 2 of 10 that did, and only from 450 °C. Of 28 that gave an oxide, another nitride or nothing, it wrongly grew the conductor in 11 (4 with that crowding), and nothing in 14. With O₂ or O₃ as the only co-reactant, all 12 processes of Co, Cu, Ni and W really gave oxides, but it gave the metal in 7. It was off by a mean 122 K (23% of the absolute temperature; +89 K with its sign) in 11 lowest reported temperatures of growth, most of all on the nitrides, against 79 K for guessing their median. In 11 temperatures of decomposition, many only bounds and none on Cu or Ni, it was off by 264 K (51%; +264 K), or 135 K (26%; +84 K) with graphite, against 66 K. Those figures count as 650 °C the 2 that didn't grow below that, and the 7 that didn't decompose (1 with graphite)."], "members": [{"member": "Si2Cl6 and then H2", "note": "The precursor's carbon has no sink in the model's main runs, so any that stays shuts the face, and limits the growth by assumption. A lack of deposition by the precursor alone, or a window's upper end, is therefore no sign that it's stable. In the other limit, if its carbon can also become graphite with no barrier, which may be too easy, the precursor alone still stops up to 650 °C in rev-vdW-DF2. Other residues, or fragments that don't reach bare C, can still shut the face, so that is no sign of stability either. Near or below the simulated amounts of Ta(Cp)*, DFT's layers rebuild the face or react, so their saturation is unsure, and a real face may go on reacting.", "rev-vdW-DF2": 0.0, "r²SCAN+rVV10": 0.0, "optB88-vdW": 0.0, "RPBE": 0.0}, {"member": "Si2H6", "note": "The precursor's carbon has no sink in the model's main runs, so any that stays shuts the face, and limits the growth by assumption. A lack of deposition by the precursor alone, or a window's upper end, is therefore no sign that it's stable. In the other limit, if its carbon can also become graphite with no barrier, which may be too easy, the precursor alone still stops up to 650 °C in rev-vdW-DF2. Other residues, or fragments that don't reach bare C, can still shut the face, so that is no sign of stability either. Near or below the simulated amounts of Ta(Cp)* and Si*, DFT's layers rebuild the face or react, so their saturation is unsure, and a real face may go on reacting.", "rev-vdW-DF2": 0.0, "r²SCAN+rVV10": 0.0, "optB88-vdW": 0.0, "RPBE": 0.0}, {"member": "Si3H8", "note": "The precursor's carbon has no sink in the model's main runs, so any that stays shuts the face, and limits the growth by assumption. A lack of deposition by the precursor alone, or a window's upper end, is therefore no sign that it's stable. In the other limit, if its carbon can also become graphite with no barrier, which may be too easy, the precursor alone still stops up to 650 °C in rev-vdW-DF2. Other residues, or fragments that don't reach bare C, can still shut the face, so that is no sign of stability either. Near or below the simulated amounts of Ta(Cp)* and Si*, DFT's layers rebuild the face or react, so their saturation is unsure, and a real face may go on reacting.", "rev-vdW-DF2": 0.0, "r²SCAN+rVV10": 0.0, "optB88-vdW": 0.0, "RPBE": 0.0}, {"member": "SiCl4 and then H2", "note": "The precursor's carbon has no sink in the model's main runs, so any that stays shuts the face, and limits the growth by assumption. A lack of deposition by the precursor alone, or a window's upper end, is therefore no sign that it's stable. In the other limit, if its carbon can also become graphite with no barrier, which may be too easy, the precursor alone still stops up to 650 °C in rev-vdW-DF2. Other residues, or fragments that don't reach bare C, can still shut the face, so that is no sign of stability either. Near or below the simulated amounts of Ta(Cp)*, DFT's layers rebuild the face or react, so their saturation is unsure, and a real face may go on reacting.", "rev-vdW-DF2": 0.0, "r²SCAN+rVV10": 0.0, "optB88-vdW": 0.0, "RPBE": 0.0}, {"member": "SiH2Cl2", "note": "The precursor's carbon has no sink in the model's main runs, so any that stays shuts the face, and limits the growth by assumption. A lack of deposition by the precursor alone, or a window's upper end, is therefore no sign that it's stable. In the other limit, if its carbon can also become graphite with no barrier, which may be too easy, the precursor alone still stops up to 650 °C in rev-vdW-DF2. Other residues, or fragments that don't reach bare C, can still shut the face, so that is no sign of stability either. Near or below the simulated amounts of Ta(Cp)*, Si* and SiCl*, DFT's layers rebuild the face or react, so their saturation is unsure, and a real face may go on reacting.", "rev-vdW-DF2": 0.0, "r²SCAN+rVV10": 0.0, "optB88-vdW": 0.0, "RPBE": 0.0}, {"member": "SiH2I2", "note": "The precursor's carbon has no sink in the model's main runs, so any that stays shuts the face, and limits the growth by assumption. A lack of deposition by the precursor alone, or a window's upper end, is therefore no sign that it's stable. In the other limit, if its carbon can also become graphite with no barrier, which may be too easy, the precursor alone still stops up to 650 °C in rev-vdW-DF2. Other residues, or fragments that don't reach bare C, can still shut the face, so that is no sign of stability either. Near or below the simulated amounts of Ta(Cp)* and Si*, DFT's layers rebuild the face or react, so their saturation is unsure, and a real face may go on reacting.", "rev-vdW-DF2": 0.0, "r²SCAN+rVV10": 0.0, "optB88-vdW": 0.0, "RPBE": 0.0}, {"member": "SiH3CH3", "note": "The precursor's carbon has no sink in the model's main runs, so any that stays shuts the face, and limits the growth by assumption. A lack of deposition by the precursor alone, or a window's upper end, is therefore no sign that it's stable. In the other limit, if its carbon can also become graphite with no barrier, which may be too easy, the precursor alone still stops up to 650 °C in rev-vdW-DF2. Other residues, or fragments that don't reach bare C, can still shut the face, so that is no sign of stability either. Near or below the simulated amounts of Ta(Cp)* and Si*, DFT's layers rebuild the face or react, so their saturation is unsure, and a real face may go on reacting.", "rev-vdW-DF2": 0.0, "r²SCAN+rVV10": 0.0, "optB88-vdW": 0.0, "RPBE": 0.0}, {"member": "SiH3Cl", "note": "The precursor's carbon has no sink in the model's main runs, so any that stays shuts the face, and limits the growth by assumption. A lack of deposition by the precursor alone, or a window's upper end, is therefore no sign that it's stable. In the other limit, if its carbon can also become graphite with no barrier, which may be too easy, the precursor alone still stops up to 650 °C in rev-vdW-DF2. Other residues, or fragments that don't reach bare C, can still shut the face, so that is no sign of stability either. Near or below the simulated amounts of Ta(Cp)*, Si* and SiCl*, DFT's layers rebuild the face or react, so their saturation is unsure, and a real face may go on reacting.", "rev-vdW-DF2": 0.0, "r²SCAN+rVV10": 0.0, "optB88-vdW": 0.0, "RPBE": 0.0}, {"member": "SiH3N(CH3)2", "note": "The precursor's carbon has no sink in the model's main runs, so any that stays shuts the face, and limits the growth by assumption. A lack of deposition by the precursor alone, or a window's upper end, is therefore no sign that it's stable. In the other limit, if its carbon can also become graphite with no barrier, which may be too easy, the precursor alone still stops up to 650 °C in rev-vdW-DF2. Other residues, or fragments that don't reach bare C, can still shut the face, so that is no sign of stability either. Near or below the simulated amounts of Ta(Cp)* and Si*, DFT's layers rebuild the face or react, so their saturation is unsure, and a real face may go on reacting.", "rev-vdW-DF2": 0.0, "r²SCAN+rVV10": 0.0, "optB88-vdW": 0.0, "RPBE": 0.0}, {"member": "SiH4", "note": "The precursor's carbon has no sink in the model's main runs, so any that stays shuts the face, and limits the growth by assumption. A lack of deposition by the precursor alone, or a window's upper end, is therefore no sign that it's stable. In the other limit, if its carbon can also become graphite with no barrier, which may be too easy, the precursor alone still stops up to 650 °C in rev-vdW-DF2. Other residues, or fragments that don't reach bare C, can still shut the face, so that is no sign of stability either. Near or below the simulated amounts of Ta(Cp)* and Si*, DFT's layers rebuild the face or react, so their saturation is unsure, and a real face may go on reacting.", "rev-vdW-DF2": 0.0, "r²SCAN+rVV10": 0.0, "optB88-vdW": 0.0, "RPBE": 0.0}, {"member": "SiH4 and then H2", "note": "The precursor's carbon has no sink in the model's main runs, so any that stays shuts the face, and limits the growth by assumption. A lack of deposition by the precursor alone, or a window's upper end, is therefore no sign that it's stable. In the other limit, if its carbon can also become graphite with no barrier, which may be too easy, the precursor alone still stops up to 650 °C in rev-vdW-DF2. Other residues, or fragments that don't reach bare C, can still shut the face, so that is no sign of stability either. Near or below the simulated amounts of Ta(Cp)* and Si*, DFT's layers rebuild the face or react, so their saturation is unsure, and a real face may go on reacting.", "rev-vdW-DF2": 0.0, "r²SCAN+rVV10": 0.0, "optB88-vdW": 0.0, "RPBE": 0.0}, {"member": "SiHCl3 and then H2", "note": "The precursor's carbon has no sink in the model's main runs, so any that stays shuts the face, and limits the growth by assumption. A lack of deposition by the precursor alone, or a window's upper end, is therefore no sign that it's stable. In the other limit, if its carbon can also become graphite with no barrier, which may be too easy, the precursor alone still stops up to 650 °C in rev-vdW-DF2. Other residues, or fragments that don't reach bare C, can still shut the face, so that is no sign of stability either. Near or below the simulated amounts of Ta(Cp)*, DFT's layers rebuild the face or react, so their saturation is unsure, and a real face may go on reacting.", "rev-vdW-DF2": 0.0, "r²SCAN+rVV10": 0.0, "optB88-vdW": 0.0, "RPBE": 0.0}], "agreement": {"margin": 25.0, "all methods but RPBE": {"on_each_member's_sign": {"agree": 0, "disagree": 0, "too_close_to_tell": 12}, "on_each_pair's_order": {"agree": 0, "disagree": 0, "too_close_to_tell": 66}}, "all methods": {"on_each_member's_sign": {"agree": 0, "disagree": 0, "too_close_to_tell": 12}, "on_each_pair's_order": {"agree": 0, "disagree": 0, "too_close_to_tell": 66}}, "r²SCAN+rVV10 against rev-vdW-DF2": {"on_each_member's_sign": {"agree": 0, "disagree": 0, "too_close_to_tell": 12}, "on_each_pair's_order": {"agree": 0, "disagree": 0, "too_close_to_tell": 66}, "mean_difference": 0.0, "mean_absolute_difference_as_percent_of_the_mean_size": null, "mean_absolute_difference_in_changes_between_members_as_percent_of_their_mean_size": null}, "optB88-vdW against rev-vdW-DF2": {"on_each_member's_sign": {"agree": 0, "disagree": 0, "too_close_to_tell": 12}, "on_each_pair's_order": {"agree": 0, "disagree": 0, "too_close_to_tell": 66}, "mean_difference": 0.0, "mean_absolute_difference_as_percent_of_the_mean_size": null, "mean_absolute_difference_in_changes_between_members_as_percent_of_their_mean_size": null}, "RPBE against rev-vdW-DF2": {"on_each_member's_sign": {"agree": 0, "disagree": 0, "too_close_to_tell": 12}, "on_each_pair's_order": {"agree": 0, "disagree": 0, "too_close_to_tell": 66}, "mean_difference": 0.0, "mean_absolute_difference_as_percent_of_the_mean_size": null, "mean_absolute_difference_in_changes_between_members_as_percent_of_their_mean_size": null}}}]}